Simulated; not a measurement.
{"subject": "Segregation of Ru to the Σ9 (114)[1-10] symmetric tilt boundary of Rh (fcc)", "series": ["Guests at the Σ9 (114)[1-10] symmetric tilt boundary of Rh (fcc), in which the guest changes", "Ru at the grain boundaries of Rh (fcc), in which the boundary changes", "Ru at the Σ9 (114)[1-10] symmetric tilt boundary of fcc metals, in which the host changes"], "method": "Plane-wave PAW r²SCAN, at a cutoff of 450 eV, with no spin–orbit coupling, zero-point energy or entropy. The periodic cell has 216 sites and one guest for every 1.23 nm² of the boundary, 10.7 Å from its images. Its size is fixed, and its second boundary, whose atoms are held, is 12.3 Å away. The learned potential PET-MAD proposed forms at the boundary from 23 starts. r²SCAN relaxed 8 of those forms, mostly the likeliest to be lowest. The perfect crystal, in a cell of 108 sites, was searched likewise. The starts had the guest both on sites and in holes, and an atom that it replaces goes to the perfect crystal. A guest beside a vacancy wasn't tried, and a large one may lie lower there. Relaxations ran to 0.015 eV/Å, looser than the program's default, on 4 k-points with a Gaussian smearing of 0.25 eV. Each energy is a single point on 20 k-points, at a smearing of 0.15 eV, with a search for lower electronic states, extrapolated to no smearing. In those the program solves a few k-points and interpolates to the rest, which isn't its default, and the search's trials take a coarser mesh. The other cells' meshes are about as dense. The other methods are such single points on r²SCAN's lowest structures, scaled to their own volume of Rh: PBEsol (360 eV, lengths × 0.9943) and RPBE (360 eV, lengths × 1.0142). Neighbours are an element's atoms up to 1.25 times as far as its nearest. A segregation energy is a form's energy less that of the guest's lowest form in the perfect crystal, so a negative one means that the boundary binds it. Whether the guest would dissolve or precipitate isn't tested.", "known_errors": "In our tests on 14 cases in metals, twice the area moved the lowest segregation energy by 0.04 eV on average (6% of the mean size, and at most 0.20 eV), and the change in the work of separation by 0.05 eV on average (5% of the mean size, and at most 0.39 eV). Harder searches on other potentials found a form over 0.05 eV lower, in the bulk or at the boundary, in none of 40 random cases, and on the faces in 1 of 40.", "lab_check": "This sort missed its lab check, of segregation energies in metals. Differences between guests' enthalpies in one metal were off by 0.43 eV, or 139% of their measured size. The median of three of our higher-energy boundaries stood for a polycrystal. Ours is the lowest site's energy at 0 K, while a measurement is made hot, and averages over many sites.", "clean_boundary": {"method": "r²SCAN", "crystal": "fcc", "sigma": 9, "disorientation_deg": 38.94, "energy_J_m2": 1.258, "excess_volume_A": 0.16, "work_of_separation_J_m2": 4.35, "roomiest_hole_radius_A": 2.01, "roomiest_hole_radius_in_the_bulk_A": 1.9, "repeat_in_coincidence_cells": 1, "found_by": "A search of 1,774 trials on interatomic potentials, ranked by the learned PET-MAD, varied the grains' slide, the boundary's number of atoms and its repeat, at the crystal's composition. r²SCAN relaxed the lowest candidates, and this is the lowest of those that ended soundly, or the simplest that ties with it. Another form lies within 3% of its energy."}, "in_the_perfect_crystal": [{"form": "in place of Rh", "r²SCAN": {"site_without_the_guest": {"neighbours": "12 Rh at a mean 2.69 Å", "Voronoi_volume_A3": 13.7}, "guest_to_neighbours_A": {"Rh": [2.67, 2.67, 2.67, 2.67, 2.67, 2.67, 2.67, 2.67, 2.67, 2.67, 2.67, 2.67]}, "guest_Voronoi_volume_A3": 13.5, "largest_move_of_the_host_A": 0.01, "guest_Bader_charge_e": 0.25}}], "at_the_boundary": [{"form": "in place of Rh, 1.1 Å from the plane", "such_places_per_nm2": 6.53, "r²SCAN": {"site_without_the_guest": {"neighbours": "12 Rh at a mean 2.72 Å", "Voronoi_volume_A3": 14.1}, "guest_to_neighbours_A": {"Rh": [2.54, 2.57, 2.57, 2.66, 2.66, 2.68, 2.68, 2.8, 2.8, 2.81, 2.81, 2.86]}, "guest_Voronoi_volume_A3": 13.9, "largest_move_of_the_host_A": 0.05, "guest_Bader_charge_e": 0.24, "segregation_energy_eV": -0.06}}, {"form": "in place of Rh, 3.4 Å from the plane", "such_places_per_nm2": 6.53, "r²SCAN": {"site_without_the_guest": {"neighbours": "12 Rh at a mean 2.69 Å", "Voronoi_volume_A3": 13.7}, "guest_to_neighbours_A": {"Rh": [2.64, 2.64, 2.65, 2.65, 2.66, 2.66, 2.67, 2.67, 2.69, 2.69, 2.71, 2.75]}, "guest_Voronoi_volume_A3": 13.5, "largest_move_of_the_host_A": 0.04, "guest_Bader_charge_e": 0.25, "segregation_energy_eV": -0.04}}, {"form": "in place of Rh, 0.7 Å from the plane", "such_places_per_nm2": 6.53, "r²SCAN": {"site_without_the_guest": {"neighbours": "11 Rh at a mean 2.67 Å", "Voronoi_volume_A3": 13.9}, "guest_to_neighbours_A": {"Rh": [2.55, 2.55, 2.55, 2.59, 2.62, 2.62, 2.68, 2.68, 2.69, 2.69, 2.99]}, "guest_Voronoi_volume_A3": 13.7, "largest_move_of_the_host_A": 0.03, "guest_Bader_charge_e": 0.25, "segregation_energy_eV": -0.04}}, {"form": "in place of Rh, on the plane", "such_places_per_nm2": 6.53, "r²SCAN": {"site_without_the_guest": {"neighbours": "12 Rh at a mean 2.71 Å", "Voronoi_volume_A3": 14.0}, "guest_to_neighbours_A": {"Rh": [2.58, 2.58, 2.61, 2.61, 2.65, 2.65, 2.67, 2.67, 2.8, 2.8, 2.82, 2.82]}, "guest_Voronoi_volume_A3": 13.7, "largest_move_of_the_host_A": 0.04, "guest_Bader_charge_e": 0.23, "segregation_energy_eV": -0.02}}, {"form": "in place of Rh, 2.2 Å from the plane", "such_places_per_nm2": 6.53, "r²SCAN": {"site_without_the_guest": {"neighbours": "11 Rh at a mean 2.65 Å", "Voronoi_volume_A3": 13.7}, "guest_to_neighbours_A": {"Rh": [2.55, 2.6, 2.62, 2.62, 2.62, 2.63, 2.63, 2.66, 2.66, 2.67, 2.67]}, "guest_Voronoi_volume_A3": 13.5, "largest_move_of_the_host_A": 0.02, "guest_Bader_charge_e": 0.26, "segregation_energy_eV": -0.02}}, {"form": "in place of Rh, 1.7 Å from the plane", "such_places_per_nm2": 6.53, "r²SCAN": {"site_without_the_guest": {"neighbours": "12 Rh at a mean 2.69 Å", "Voronoi_volume_A3": 13.7}, "guest_to_neighbours_A": {"Rh": [2.58, 2.58, 2.63, 2.63, 2.64, 2.64, 2.67, 2.67, 2.7, 2.7, 2.74, 2.89]}, "guest_Voronoi_volume_A3": 13.4, "largest_move_of_the_host_A": 0.05, "guest_Bader_charge_e": 0.22, "segregation_energy_eV": 0.01}}, {"form": "in place of Rh, 3.2 Å from the plane (the tightest site)", "such_places_per_nm2": 6.53, "r²SCAN": {"site_without_the_guest": {"neighbours": "11 Rh at a mean 2.64 Å", "Voronoi_volume_A3": 13.6}, "guest_to_neighbours_A": {"Rh": [2.55, 2.58, 2.59, 2.6, 2.62, 2.62, 2.63, 2.63, 2.68, 2.68, 2.68]}, "guest_Voronoi_volume_A3": 13.3, "largest_move_of_the_host_A": 0.03, "guest_Bader_charge_e": 0.25, "segregation_energy_eV": 0.01}}, {"form": "in place of Rh, 2.2 Å from the plane (the roomiest site)", "such_places_per_nm2": 6.53, "r²SCAN": {"site_without_the_guest": {"neighbours": "13 Rh at a mean 2.81 Å", "Voronoi_volume_A3": 15.2}, "guest_to_neighbours_A": {"Rh": [2.66, 2.66, 2.74, 2.77, 2.78, 2.78, 2.81, 2.81, 2.81, 2.81, 2.83, 2.83, 3.03]}, "guest_Voronoi_volume_A3": 14.9, "largest_move_of_the_host_A": 0.04, "guest_Bader_charge_e": 0.23, "segregation_energy_eV": 0.15}}], "lowest_form": {"segregation_energy_eV": {"r²SCAN": -0.06, "PBEsol": -0.06, "RPBE": -0.04}, "agreement": "In r²SCAN and PBEsol the boundary binds the guest. In RPBE the value is within 0.05 eV of zero. They span 0.02 eV, or 33% of the largest."}, "cohesion": {"method": "The cell is parted at the weakest cut that was found for the clean boundary (others may be as weak) by 13 Å of vacuum, with a dipole correction, and relaxed. The change in the work of separation is the guest's energy on the faces less that in its lowest form at the boundary (Rice and Wang's measure), so a positive one strengthens it and a negative one embrittles it. This is ideal brittle parting, with no plasticity, and it matters only as far as the guest gathers there. r²SCAN relaxed 3 of the potential's forms on the faces.", "lab_check": "This sort passed its lab check, of the sign of a guest's effect on cohesion in metals. Most of those measurements are loose, and the size of the change is unchecked.", "doubts": ["Some of these results are doubtful; see the notes after them."], "with_the_guest_in_its_lowest_form_on_or_just_under_either_face": {"form": "in place of Rh, 2.1 Å beneath the outermost plane of a face", "r²SCAN": {"site_without_the_guest": {"neighbours": "12 Rh at a mean 2.66 Å", "Voronoi_volume_A3": 13.3}, "guest_to_neighbours_A": {"Rh": [2.56, 2.56, 2.61, 2.61, 2.67, 2.67, 2.67, 2.67, 2.69, 2.69, 2.71, 2.72]}, "guest_Voronoi_volume_A3": 13.2, "largest_move_of_the_host_A": 0.03, "guest_Bader_charge_e": 0.31, "change_in_work_function_eV": -0.02, "segregation_energy_eV": -0.12}, "change_in_work_of_separation_eV_per_guest": {"r²SCAN": -0.05, "PBEsol": -0.05, "RPBE": -0.06}, "at_this_coverage": {"r²SCAN": {"J_m2": -0.01, "percent_of_the_clean_work": -0.2}}, "agreement": "In RPBE it lowers the work of separation of the boundary. In r²SCAN and PBEsol the value is within 0.05 eV of zero. They span 0.01 eV, or 17% of the largest."}, "with_the_guest_left_where_that_cut_finds_it": "That cut misses the guest, which stays 2.0 Å under a face.", "notes_on_the_results": {"doubts": ["In r²SCAN, on the faces, the cell without the guest is magnetic, which may be an artefact.", "So its faces are metastable, and the value of a guest that disturbs them is unsure by up to about 0.5 eV."]}}, "structure": {"about": "The lowest form at the boundary, relaxed in r²SCAN, in Å, from the guest outwards. The boundary is normal to z.", "cell": [[10.75, 0.0, 0.0], [5.375, 11.402, 0.0], [0.0, 0.0, 24.504]], "atoms": "Ru 0.00 0.00 0.00; Rh 0.00 -2.26 -1.16; Rh 1.35 1.36 1.71; Rh -1.35 1.36 1.71; Rh -1.33 -0.27 -2.29; Rh 1.34 -0.27 -2.29; Rh -2.68 0.01 -0.01; Rh 2.68 0.01 -0.01; Rh -1.34 2.19 -1.12; Rh 1.34 2.19 -1.12; Rh 1.34 -2.20 1.13; Rh -1.34 -2.20 1.13; Rh 0.00 -0.71 2.77; Rh 0.00 3.51 1.01; Rh -2.69 -2.29 -1.18; Rh 2.69 -2.29 -1.18; Rh 0.00 1.62 -3.59; Rh 2.69 -0.73 2.79; Rh -2.69 -0.73 2.79; Rh 0.00 -4.34 0.40; Rh 2.69 3.51 1.01; Rh -2.69 3.51 1.01; Rh -1.34 0.99 4.26; Rh 1.34 0.99 4.26; Rh 4.03 1.36 1.72; Rh -4.03 1.36 1.72; Rh -1.34 -2.82 -3.37; Rh 1.34 -2.82 -3.37; Rh 0.00 -0.88 -4.56; Rh -4.03 -0.28 -2.31; Rh 4.03 -0.28 -2.31; Rh 4.03 -2.21 1.13; Rh -4.03 -2.21 1.13; Rh -4.03 2.22 -1.16; Rh 4.03 2.22 -1.16; Rh -2.69 1.61 -3.58; Rh 2.69 1.61 -3.58; Rh 0.00 -3.47 3.29; Rh 0.00 4.07 -2.77; Rh -1.34 3.43 3.31; Rh 1.34 3.43 3.31; Rh -2.69 -4.34 0.40; Rh 2.69 -4.34 0.40; Rh -1.34 4.96 -0.66; Rh 1.35 4.96 -0.66; Rh 0.00 -4.73 -2.14; Rh -1.34 -1.62 4.90; Rh 1.34 -1.62 4.90; Rh -2.69 -0.89 -4.56; Rh 2.69 -0.89 -4.56; Rh 5.38 0.00 -0.01; Rh -2.69 -3.48 3.29; Rh 2.69 -3.48 3.29; Rh -2.69 4.08 -2.78; Rh 2.69 4.08 -2.78; Rh -2.69 -4.72 -2.13; Rh 2.69 -4.72 -2.13; Rh -4.03 0.99 4.26; Rh 4.03 0.99 4.26; Rh -5.37 -2.28 -1.18; Rh -4.03 -2.83 -3.38; Rh 4.03 -2.83 -3.38; Rh -1.34 1.02 -5.86; Rh 1.34 1.02 -5.86; Rh -5.37 -0.73 2.79; Rh 0.00 2.88 5.51; Rh -1.34 -5.68 2.15; Rh 1.34 -5.68 2.15; Rh 4.03 3.42 3.31; Rh -1.34 3.49 -5.06; Rh 1.34 3.49 -5.06; Rh 0.00 0.27 6.39; Rh 4.03 4.97 -0.66; Rh 5.37 3.50 1.00; Rh -4.03 -1.62 4.91; Rh 4.03 -1.62 4.91; Rh 0.00 -3.54 -5.56; Rh 5.38 1.62 -3.58; Rh -2.69 2.88 5.51; Rh 2.69 2.88 5.51; Rh -5.37 -4.34 0.40; Rh 2.69 0.27 6.39; Rh -2.69 0.27 6.39; Rh 0.00 5.43 4.44; Rh -1.34 -5.44 -4.26; Rh 1.34 -5.44 -4.26; Rh -1.34 -1.60 -6.74; Rh 1.34 -1.60 -6.74; Rh -5.37 -0.88 -4.56; Rh -2.69 -3.54 -5.56; Rh 2.69 -3.54 -5.56; Rh 1.34 -4.08 5.71; Rh -1.34 -4.08 5.71; Rh -4.03 1.02 -5.86; Rh 4.03 1.02 -5.86; Rh -5.37 -3.47 3.29; Rh -4.03 -5.68 2.15; Rh 5.38 4.07 -2.78; Rh 4.03 3.49 -5.06; Rh -5.37 -4.72 -2.13; Rh -2.69 5.43 4.44; Rh 2.69 5.43 4.44; Rh 0.00 -2.20 7.19; Rh 0.00 2.91 -7.34; Rh -2.69 -2.21 7.19; Rh 2.69 -2.21 7.19; Rh 0.00 0.30 -7.99; Rh -4.03 -5.44 -4.26; Rh -4.03 -1.60 -6.74; Rh 4.03 -1.60 -6.74; Rh -4.03 -4.08 5.72; Rh 1.34 2.17 7.69; Rh -1.34 2.17 7.69; Rh 5.38 2.88 5.51; Rh 6.72 3.42 3.31; Rh -2.69 2.91 -7.34; Rh 2.69 2.91 -7.34; Rh 5.37 0.27 6.39; Rh -1.34 4.82 6.69; Rh 1.35 4.82 6.69; Rh 6.72 4.97 -0.66; Rh -2.69 0.30 -7.99; Rh 2.69 0.30 -7.99; Rh 0.00 5.36 -6.54; Rh -5.37 -3.54 -5.56; Rh -1.34 -0.33 8.66; Rh 1.34 -0.33 8.66; Rh 5.38 5.43 4.44; Rh 2.69 5.36 -6.54; Rh -2.69 5.36 -6.54; Rh -1.34 -4.14 -7.81; Rh 1.34 -4.14 -7.81; Rh 4.03 2.17 7.69; Rh -4.03 2.17 7.69; Rh -6.72 -5.68 2.15; Rh 6.72 3.49 -5.06; Rh 4.03 4.82 6.69; Rh 0.00 -2.14 -8.95; Rh -5.37 -2.20 7.19; Rh 0.00 -4.68 7.99; Rh 5.38 2.91 -7.34; Rh -4.03 -0.33 8.66; Rh 4.03 -0.33 8.66; Rh 2.69 -2.14 -8.95; Rh -2.69 -2.14 -8.95; Rh 5.38 0.30 -7.99; Rh -6.72 -5.44 -4.26; Rh -2.69 -4.68 7.99; Rh 2.69 -4.68 7.99; Rh -4.03 -4.14 -7.81; Rh -6.72 -4.08 5.72; Rh -1.34 2.02 -9.46; Rh 1.34 2.02 -9.46; Rh 0.00 4.11 8.87; Rh 1.34 -2.79 9.47; Rh -1.34 -2.79 9.47; Rh 5.37 5.37 -6.54; Rh 0.00 1.56 9.94; Rh -2.69 4.11 8.87; Rh 2.69 4.11 8.87; Rh 1.34 4.76 -8.96; Rh -1.34 4.76 -8.96; Rh -2.69 1.56 9.94; Rh 2.69 1.56 9.94; Rh -4.03 2.02 -9.46; Rh 4.03 2.02 -9.46; Rh 0.00 -0.08 -10.53; Rh 6.72 4.82 6.69; Rh -5.38 -2.14 -8.94; Rh 4.03 -2.79 9.47; Rh -4.03 -2.79 9.47; Rh -5.37 -4.68 7.99; Rh -2.69 -0.08 -10.53; Rh 2.69 -0.08 -10.53; Rh 4.03 4.76 -8.96; Rh 0.00 -4.43 -10.11; Rh -6.72 -4.14 -7.81; Rh 0.00 -0.94 11.09; Rh 5.37 4.11 8.87; Rh -2.69 -4.43 -10.11; Rh 2.69 -4.43 -10.11; Rh 5.37 1.56 9.94; Rh -2.69 -0.94 11.09; Rh 2.69 -0.94 11.09; Rh -1.34 -2.22 -11.25; Rh 1.34 -2.22 -11.25; Rh 1.34 -5.40 10.12; Rh -1.34 -5.40 10.12; Rh 0.00 3.49 -11.12; Rh -1.34 3.57 11.08; Rh 1.34 3.57 11.08; Rh -5.37 -0.08 -10.53; Rh -2.69 3.49 -11.12; Rh 2.69 3.49 -11.12; Rh -4.03 -2.22 -11.25; Rh 4.03 -2.22 -11.25; Rh -4.03 -5.40 10.12; Rh 0.00 -3.68 11.59; Rh 6.72 4.76 -8.96; Rh -5.37 -4.43 -10.11; Rh 4.03 3.57 11.08; Rh -5.38 -0.94 11.09; Rh -1.34 1.27 12.24; Rh 1.34 1.27 12.24; Rh -2.69 -3.68 11.59; Rh 2.69 -3.68 11.59; Rh 5.38 3.49 -11.12; Rh -4.03 1.27 12.24; Rh 4.03 1.27 12.24; Rh -1.34 5.62 -11.84; Rh 1.34 5.62 -11.84; Rh -6.72 -5.40 10.12; Rh -5.37 -3.68 11.59; Rh 6.72 3.57 11.08; Rh 4.03 5.62 -11.84; Rh 6.72 5.62 -11.84"}, "run_times": ["relaxations with the learned potential PET-MAD, which propose the guest's sites, 3 runs (108 to 216 atoms): 190 to 434 s each on 16 vCPUs (AMD EPYC).", "r²SCAN relaxation, 4 runs (108 to 109 atoms): 100 to 400 s each on 8 vCPUs (AMD EPYC).", "r²SCAN single point, with a search for lower electronic states, in the DFT code, 3 runs (108 to 216 atoms): 33 to 295 s each on one H200.", "PBEsol stresses of the perfect crystal, for its lattice, in the DFT code (1 atoms): 6 s on 16 vCPUs (AMD EPYC).", "PBEsol single point, with a search for lower electronic states, in the DFT code, 2 runs (108 atoms): 144 to 375 s each on 8 vCPUs (AMD EPYC).", "RPBE stresses of the perfect crystal, for its lattice, in the DFT code (1 atoms): 5 s on 16 vCPUs (AMD EPYC).", "RPBE single point, with a search for lower electronic states, in the DFT code, 2 runs (108 atoms): 247 to 387 s each on 8 vCPUs (AMD EPYC).", "r²SCAN relaxation, 10 runs (216 atoms): 261 to 619 s each on 16 vCPUs (AMD EPYC, AMD EPYC 9755, Intel Xeon).", "r²SCAN single point, with a search for lower electronic states, in the DFT code (216 atoms): 1,462 s on 32 vCPUs (Intel Xeon).", "r²SCAN single point, with a search for lower electronic states, in the DFT code, 10 runs (216 atoms): 81 to 363 s each on one H100.", "PBEsol single point, with a search for lower electronic states, in the DFT code (216 atoms): 723 s on 32 vCPUs (AMD EPYC).", "PBEsol single point, with a search for lower electronic states, in the DFT code, 2 runs (216 atoms): 39 to 53 s each on one H200.", "RPBE single point, with a search for lower electronic states, in the DFT code (216 atoms): 463 s on 32 vCPUs (AMD EPYC).", "RPBE single point, with a search for lower electronic states, in the DFT code, 2 runs (216 atoms): 44 to 57 s each on one H200.", "r²SCAN relaxation (216 atoms): 58 s on one H200.", "r²SCAN relaxation, 3 runs (216 atoms): 1,166 to 5,750 s each on 32 vCPUs (AMD EPYC, Intel Xeon).", "r²SCAN relaxation (216 atoms): 52 s on one H100.", "PBEsol single point, with a search for lower electronic states, in the DFT code, 2 runs (216 atoms): 54 to 66 s each on one H100.", "RPBE single point, with a search for lower electronic states, in the DFT code, 2 runs (216 atoms): 63 to 65 s each on one H100."]}